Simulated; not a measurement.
{"reaction": "WF3I3 + HI → WF2I4 + HF", "what": "Protolysis in the gas: the I of HI takes the place of F on W, and that leaves with its H.", "about": "One reaction of two uncharged molecules in the gas. The first is a precursor for atomic layer or chemical vapour deposition, a fragment of one or the product of its earlier exchanges, and the other a co-reactant, etchant, by-product or radical that it may meet. Such reactions run where doses overlap, and are only analogues of those on a surface. The reaction was listed by rule, so the same pair may react faster in another way, and its molecules may never have been made. Each is taken as a monomer, though some, such as BH3 and many of Al's, dimerise. Formulas show which atoms are joined, and no multiple bonds.", "method": {"program": "PySCF 2.15.1, in Gaussian basis sets with density fitting. Elements beyond Kr have scalar-relativistic core potentials, and lighter ones no relativity.", "search": "The learned potential OrbMol-v2 searched each molecule's shapes, conformers and spins. It sought the path from random guesses with the bonds half made, and by drawing the free molecules together, and followed each saddle down on both sides. Isomers of one complex are taken to interconvert freely.", "structures": "The lowest few forms of each molecule and the lowest path's saddles were relaxed in ωB97X-D3(BJ), in def2-TZVP with def2-SVP on C and H. So were that path's intermediates, and the reactants' complex and the deepest one where the potential binds them by over 34 kJ/mol, in one whole spin. That functional also gave the harmonic vibrations (by finite differences), the dipoles, the Mayer bond orders and the Hirshfeld charges, whose free atoms are spherical, spin-restricted Hartree–Fock ones.", "energies": "Single points on those structures in def2-TZVPD, with no counterpoise correction. ωB97M-V is the main method, and each molecule has the spin that is lowest in it. Open shells are unrestricted, and so is a singlet saddle, pair's complex or molecule with a partly filled d shell, where ωB97X-D3(BJ) finds that lower. Those states were tested for stability only in that functional, from which the others start. The d⁰ molecules of Cr, Ru and Os were tested too, unless a doubt says otherwise, but are taken as open shells only where all four functionals prefer that by 8 kJ/mol or more, since exact exchange favours it. Other singlet molecules are restricted and untested. r²SCAN has no exact exchange, and usually puts barriers too low. Spin–orbit coupling is left out, but for the levels of free O, OH and halogen atoms, which are from separate first-order PBE0 runs in our DFT code.", "CCSD(T)": "On restricted Hartree–Fock orbitals with a frozen core, in def2-TZVPP, plus MP2's change on going to def2-QZVPP. It isn't extrapolated to a complete basis. Transition metals' outer s and p shells, and the d shells of Ga to Br and In to I, are correlated in these valence bases with no counterpoise correction, which overbinds their saddles and complexes (by up to 26 kJ/mol, or 39%, in a few tests in MP2).", "thermal_terms": "Ideal gases at 1 bar, of rigid rotors with unscaled harmonic vibrations, each in one conformer. The entropy of modes under about 100 cm⁻¹ is damped by Grimme's formula. All the methods share these terms.", "rates": "Transition-state theory from the free reactants over each saddle, with Eckart's tunnelling. That is in series with their meeting, as hard spheres 5 Å across, and with the products' parting, by detailed balance with such a meeting (or for a single product, with its falling apart at kT/h). They're forward rates, in the limit of high pressure, with any complex in a steady state. An error of 10 kJ/mol changes one eightfold at 300 °C. The shared entropies' error can be tenfold too, and isn't in the spread."}, "known_errors": ["Against measurements on small molecules, ωB97M-V missed three of our five marks. Its reaction enthalpies are off by 7 kJ/mol on average (8%) in 27 cases with no transition metal, which passed, and by 20 (24%) in 14 with one, which missed. Its 16 rates of abstraction are off threefold on average, which passed. Its 12 other rates are off twentyfold, and their changes between like cases by 106%, which missed. The worst are its only two of transition metals: Ti(NMe2)4 with NH3 is ten million times too slow, for no known reason, and Fe(CO)4 with H2, which changes spin, 20,000 times too fast. Its 20 activation energies are off by 7 kJ/mol (42%), which missed. In that order CCSD(T), which lacks that Ti case, is off by 6%, 16%, elevenfold, eightfold and 21%. Four more cases have no calculated rate. Nearly all the rates are of silanes and germanes, and none is of Mo, W, Ru, Rh or Ir, nor of an exchange between centres, a silylation, an addition to an oxo or a transfer of O.", "In 47 random cases with a rate, most of them small, a separate search from other random starts gave one over ten times higher in 1 (2%), by 300,000 times, and over ten times lower in 2.", "DFT refines only the potential's lowest saddle for a stage, unless that fails. "], "molecules": {"WF3I3": {"spin": "singlet", "reacting_bonds": ["W–F 1.84 Å, order 1.09"], "charges_e": ["W +0.61"], "dipole_D": 1.47, "symmetry_number": 2}, "HI": {"spin": "singlet", "reacting_bonds": ["H–I 1.61 Å, order 0.99"], "dipole_D": 0.51, "symmetry_number": 1}, "WF2I4": {"spin": "singlet", "reacting_bonds": ["W–I 2.61 Å, order 1.09"], "charges_e": ["W +0.47"], "dipole_D": 1.29, "symmetry_number": 2}, "HF": {"spin": "singlet", "reacting_bonds": ["H–F 0.93 Å, order 0.97"], "dipole_D": 1.9, "symmetry_number": 1}}, "reaction_enthalpy_at_298_K_kJ_mol": {"ωB97M-V": 35.6, "PW6B95-D3(BJ)": 18.5, "PBE0-D3(BJ)": 19.7, "r²SCAN-D4": 46.6, "CCSD(T)": 11.7, "range": "34.9 kJ/mol, 132% of their mean size", "signs": "agree"}, "of_which_zero_point_kJ_mol": 6.3, "reaction_entropy_at_298_K_J_mol_K": -10.4, "ωB97M-V_reaction_free_energy_at_1_bar_kJ_mol": {"100 °C": 39.6, "200 °C": 40.9, "300 °C": 42.1, "400 °C": 43.4}, "paths": [{"whole_spin": "singlet", "tries": 192, "path": "The lowest found. A lower one may exist.", "stages": [{"saddle_between": "the reactants' complex and the products' complex, by descents in DFT", "imaginary_mode_cm-1": "699i", "enthalpy_over_the_free_reactants_at_298_K_kJ_mol": {"ωB97M-V": 78.8, "PW6B95-D3(BJ)": 68.0, "PBE0-D3(BJ)": 69.9, "r²SCAN-D4": 72.6, "CCSD(T)": 72.2, "range": "10.8 kJ/mol, 15% of their mean size", "signs": "agree"}, "of_which_zero_point_kJ_mol": 0.5, "entropy_at_298_K_J_mol_K": -161.8, "parting": ["W–F 2.09 Å, order 0.53", "H–I 1.76 Å, order 0.65"], "forming": ["W–I 3.27 Å, order 0.47", "H–F 1.28 Å, order 0.28"], "charge_on_the_first_reactants_atoms_e": 0.03, "structure_Å": "W 0.00 0.00 0.00; F 0.49 -0.36 1.75; F 0.31 0.21 -1.81; F -1.71 0.18 1.19; I 2.57 -0.51 -0.19; I 0.00 2.58 0.26; I -1.02 -2.34 -0.46; I -2.83 0.80 -1.44; H -2.53 0.48 0.26"}]}], "rates": {"°C": [100, 200, 300, 400], "log10_rate_constant_cm3_per_molecule_and_s": {"ωB97M-V": [-25.8, -23.4, -21.8, -20.6], "PW6B95-D3(BJ)": [-24.3, -22.2, -20.8, -19.8], "PBE0-D3(BJ)": [-24.6, -22.4, -21.0, -20.0], "r²SCAN-D4": [-24.9, -22.7, -21.2, -20.2], "CCSD(T)": [-24.9, -22.7, -21.2, -20.1], "range": [1.5, 1.2, 1.0, 0.8]}, "ωB97M-V_log10_chance_per_collision": [-16.1, -13.8, -12.2, -11.1], "ωB97M-V_limited_at_300_°C_by": "a saddle", "ωB97M-V_tunnelling_factor_at_the_highest_saddle": [1.4, 1.2, 1.1, 1.1]}, "run_times": ["search over shapes, conformers and spins, with the learned potential OrbMol-v2, 4 runs (2 to 7 atoms): 7 to 18 s each on 4 vCPUs (AMD EPYC, Intel Xeon).", "ωB97X-D3(BJ) relaxations and vibrations, and single points in four functionals, in PySCF (7 atoms): 666 s on 8 vCPUs (AMD EPYC).", "ωB97X-D3(BJ) relaxations and vibrations, and single points in four functionals, in PySCF, 2 runs (2 atoms): 10 to 11 s each on 4 vCPUs (AMD EPYC).", "ωB97X-D3(BJ) relaxations and vibrations, and single points in four functionals, in PySCF (7 atoms): 1,662 s on 16 vCPUs (AMD EPYC).", "search for a reaction's path, with the learned potential OrbMol-v2, 2 runs (9 atoms): 183 to 258 s each on 16 vCPUs (AMD EPYC).", "ωB97X-D3(BJ) saddle search and vibrations, and single points in four functionals, in PySCF (9 atoms): 4,276 s on 16 vCPUs (AMD EPYC).", "CCSD(T) in a triple-zeta basis, and MP2 in that and a quadruple-zeta one, in PySCF, 2 runs (7 to 9 atoms): 5,122 to 14,499 s each on 32 vCPUs (AMD EPYC).", "CCSD(T) in a triple-zeta basis, and MP2 in that and a quadruple-zeta one, in PySCF (7 atoms): 5,207 s on 16 vCPUs (AMD EPYC).", "CCSD(T) in a triple-zeta basis, and MP2 in that and a quadruple-zeta one, in PySCF, 2 runs (2 atoms): 4 to 5 s each on 4 vCPUs (AMD EPYC)."]}